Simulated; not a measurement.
{"formula": "Ra2CaTe3", "space_group": "P-3m1", "property": "effective masses", "method": {"name": "r²SCAN+rVV10 without spin–orbit coupling or phonons, as the bare bands' conductivity masses, averaged over each edge's carriers at 300 K", "program": "The DFT code and BoltzTraP2 26.3.1", "known_error": "In our tests against HSE06 with spin–orbit coupling, r²SCAN's mean masses were 8% off for the electrons of 12 semiconductors and 13% off for the holes of nine, which were mostly too light."}, "notes": ["A carrier's mass is the harmonic mean over directions.", "The distance to the next band is the least at one k-point, among the states within 0.1 eV of the edge.", "Spin–orbit coupling on its heavy atoms can change the masses markedly.", "The remaining notes are on the crystal's structure and ground state.", "Nearly all the compounds of Ra from which the hull is built are copies of like elements' compounds, so a missing competing phase is likelier than usual.", "The gap in r²SCAN+rVV10 is typically 20 to 30% too narrow, by our tests.", "With spin–orbit coupling a gap in r²SCAN+rVV10 is usually too narrow, so it needn't be nearer the real one than the gap without."], "structure": {"cell": {"a": 4.883, "c": 12.071}, "sites": [["Ra", "2d", "1/3", "2/3", 0.3198], ["Ca", "1a", 0, 0, 0], ["Te", "1b", 0, 0, 0.5], ["Te", "2d", "1/3", "2/3", 0.861]], "relaxed_in": "r²SCAN+rVV10", "starting_structure": "a guess, made by putting other elements into another crystal's structure, with its cell estimated from like compounds, by learned potentials and a fit to DFT's volumes"}, "values": {"electron_mass_mₑ": 0.39, "electron_masses_by_direction_mₑ": {"in the ab plane": 0.4, "along c": 0.38}, "electron_density_of_states_mass_mₑ": 0.98, "effective_density_of_conduction_states_at_300_K_per_cm3": 2.4e+19, "conduction_bottom_at": "M", "distance_to_the_next_conduction_band_eV": 1.22, "hole_mass_mₑ": 0.69, "hole_masses_by_direction_mₑ": {"in the ab plane": 0.85, "along c": 0.49}, "hole_density_of_states_mass_mₑ": 0.66, "effective_density_of_valence_states_at_300_K_per_cm3": 1.3e+19, "valence_top_at": "Γ", "distance_to_the_next_valence_band_eV": 0.04}, "ground_state": {"method": "r²SCAN+rVV10", "program": "dft", "energy_above_hull_meV_per_atom": 39, "magnetic_order": "none"}, "run_times": {"this_property": ["r²SCAN+rVV10 single point with band energies (6 atoms, 50 k-points, bands at 31 k-points): 35 s on 4 vCPUs (Intel Xeon).", "r²SCAN+rVV10 single point with band energies, 5 runs (6 atoms, 50 k-points): from 12 s (bands at 181 k-points) to 44 s (bands at 320 k-points) on 16 vCPUs (Intel Xeon), summing to 2.2 min.", "BoltzTraP2, band interpolation and Boltzmann transport (6 atoms, 5 bands, 658 irreducible k-points): 15 s on 4 vCPUs (AMD EPYC).", "Together these used 38 vCPU-minutes."]}}